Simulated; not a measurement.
{"formula": "RuAs4", "space_group": "P-1", "property": "effective masses", "method": {"name": "r²SCAN without spin–orbit coupling or phonons, as the bare bands' conductivity masses, averaged over each edge's carriers at 300 K", "program": "The DFT code and BoltzTraP2 26.3.1", "known_error": "We have no test on the edges of a gap that may lie between d levels, whose masses depend strongly on the functional."}, "notes": ["A carrier's mass is the harmonic mean over directions.", "The distance to the next band is the least at one k-point, among the states within 0.1 eV of the edge.", "Coordinates of k are in the reciprocal axes of the conventional cell."], "caution": "Some of these results are doubtful; see the notes after them.", "values": {"electron_mass_mₑ": 0.49, "electron_masses_by_direction_mₑ": {"at 18° from the normal to the bc plane": 0.34, "at 12° from [11−1]": 0.53, "at 19° from [1−1−1]": 0.76}, "electron_density_of_states_mass_mₑ": 0.76, "effective_density_of_conduction_states_at_300_K_per_cm3": 1.7e+19, "conduction_bottom_at": "near k = (−0.19, 0.06, 0.4)", "distance_to_the_next_conduction_band_eV": 0.54, "hole_mass_mₑ": 0.66, "hole_masses_by_direction_mₑ": {"at 9° from [1−11]": 0.34, "at 11° from [111]": 0.85, "at 18° from [10−1]": 2.2}, "hole_density_of_states_mass_mₑ": 1.8, "effective_density_of_valence_states_at_300_K_per_cm3": 6e+19, "valence_top_at": "near k = (−0.26, 0.34, 0.25)", "distance_to_the_next_valence_band_eV": 0.18}, "structure": {"cell": {"a": 5.067, "b": 7.607, "c": 8.086, "alpha": 110.53, "beta": 90.6, "gamma": 100.81}, "sites": [["Ru", "1a", 0, 0, 0], ["Ru", "2i", 0.0603, 0.6221, 0.3287], ["As", "2i", 0.1585, 0.1626, 0.7861], ["As", "2i", 0.1892, 0.7034, 0.8757], ["As", "2i", 0.2623, 0.4266, 0.4538], ["As", "2i", 0.3295, 0.9079, 0.5578], ["As", "2i", 0.3859, 0.1628, 0.2242], ["As", "2i", 0.3962, 0.6304, 0.1074]], "relaxed_in": "r²SCAN", "starting_structure": "a guess, made by putting other elements into another crystal's structure, and relaxing or resizing it with learned potentials"}, "ground_state": {"method": "r²SCAN", "program": "dft", "energy_above_hull_meV_per_atom": 30, "magnetic_order": "none"}, "notes_on_the_results": {"notes": ["The gap of these bands, 0.63 eV, is well under HSE06's with spin–orbit coupling, 1.17, but HSE06 can overstate the gaps of such compounds, so either may be the nearer.", "The remaining notes are on the crystal's structure and ground state.", "At its size, the gap in r²SCAN is typically 20 to 40% too narrow, by our tests, and can be under half the real one."]}, "run_times": {"this_property": ["r²SCAN single point with band energies, 6 runs (15 atoms, 96 k-points): from 17 s (bands at 2 k-points) to 56 s (bands at 320 k-points) on 16 vCPUs (Intel Xeon), summing to 3.1 min.", "BoltzTraP2, band interpolation and Boltzmann transport (15 atoms, 5 bands, 599 irreducible k-points): 6 s on 4 vCPUs (AMD EPYC).", "Together these used 50 vCPU-minutes."]}}